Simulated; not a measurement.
{"formula": "WNi2Rh", "space_group": "Pnma", "property": "plasma frequency and Fermi velocity", "method": {"name": "r²SCAN", "program": "The DFT code and BoltzTraP2 26.3.1", "known_error": "In our tests on 28 metals, its plasma frequencies missed the measured ones by 13% in the median and were mostly too high, most of all in the magnets Fe and FeSn, at 1.7 and 2.6 times the measured."}, "notes": ["BoltzTraP2 interpolated the bands from 448 irreducible k-points. The sums over the Fermi surface are at 300 K, without spin–orbit coupling. The plasma frequency is Drude's, unscreened. All electrons are taken to have one mean free path λ, which isn't calculated. Correlations that make electrons heavier are left out."], "structure": {"cell": {"a": 9.139, "b": 4.222, "c": 5.173}, "sites": [["W", "4c", 0.0774, 0.25, 0.2462], ["Ni", "4c", 0.0811, 0.25, 0.7582], ["Ni", "4c", 0.3367, 0.25, 0.4972], ["Rh", "4c", 0.331, 0.25, 0.9998]], "relaxed_in": "r²SCAN", "starting_structure": "a guess, made by putting other elements into another crystal's structure, and relaxing or resizing it with learned potentials"}, "values": {"plasma_frequency_eV": 3.24, "rms_fermi_velocity_1e5_m_per_s": 2.8, "resistivity_times_mean_free_path_1e-16_ohm_m2": 14.5, "lowest_plasma_frequency_eV": 2.55, "highest_plasma_frequency_eV": 3.55, "resistivity_times_mean_free_path_along_best_axis_1e-16_ohm_m2": 11.8, "resistivity_times_mean_free_path_along_worst_axis_1e-16_ohm_m2": 24.2}, "ground_state": {"method": "r²SCAN", "program": "dft", "energy_above_hull_meV_per_atom": 0, "magnetic_order": "none"}, "notes_on_the_results": {"notes": ["The plasma frequency is 3.55 eV along b, 3.52 along c and 2.55 along a, with a root mean square of 3.24. On their own k-mesh, these sums have 0.64 states per eV and atom at the Fermi level.", "The resistivity times λ is 11.8 × 10⁻¹⁶ Ω m² along b, 12.2 along c and 24.2 along a, with a harmonic mean of 14.5."]}, "run_times": {"this_property": ["r²SCAN single point with band energies, 5 runs (16 atoms, 252 k-points): from 15 s (bands at 80 k-points) to 43 s (bands at 320 k-points) on 16 vCPUs, summing to 2.2 min.", "BoltzTraP2, band interpolation and Boltzmann transport, 3 runs (16 atoms, 12 bands): from 3 s (80 irreducible k-points) to 4 s (448 irreducible k-points) on 4 vCPUs (Intel Xeon), summing to 10 s.", "Together these used 36 vCPU-minutes."]}}